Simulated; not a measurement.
{"material": "VSi2", "structure_type": "C40", "space_group": "P6_222 (180)", "method": "Plane-wave PAW DFT, on a perfect, fully ordered crystal. r²SCAN, PBEsol and RPBE each relaxed it at 0 K within its space group, and searched its primitive cell for a lower electronic or magnetic state. Each keeps its own lattice. The main method is r²SCAN, whose lattice and moments any further method takes, with no such search. Spin–orbit coupling is left out unless it's named. The values are thermal means at 295 K over the interpolated bands' Fermi surface, of both spins. ρλ is the resistivity times the mean free path if every state has the same path, and at equal specularity and reflection a lower one usually means that walls and grain boundaries cost less. Its mean is that of the mean conductivity. The ballistic conductance is per area of the named plane. Sheets are counted in the double-zone scheme where the space group sticks bands together. These values have no lab check of their own.", "conventional_cell_by_method": {"r²SCAN": {"a_A": 4.5298, "c_A": 6.3261}, "PBEsol": {"a_A": 4.5224, "c_A": 6.3222}, "RPBE": {"a_A": 4.5919, "c_A": 6.4028}}, "primitive_cell_in_r²SCAN": {"vectors_A": [[4.5298, 0.0, 0.0], [-2.2649, 3.9229, 0.0], [0.0, 0.0, 6.3261]], "fractional_sites": [["V", 0.0, 0.5, 0.1667], ["V", 0.5, 0.5, 0.8333], ["V", 0.5, 0.0, 0.5], ["Si", 0.8373, 0.6746, 0.5], ["Si", 0.1627, 0.8373, 0.8333], ["Si", 0.6746, 0.8373, 0.1667], ["Si", 0.1627, 0.3254, 0.5], ["Si", 0.8373, 0.1627, 0.8333], ["Si", 0.3254, 0.1627, 0.1667]]}, "by_method": {"r²SCAN": {"rho_lambda_1e-16_ohm_m2": {"along a": 18.1, "along c": 16.6, "mean": 17.5}, "ballistic_conductance_1e15_S_m2": {"(0001)": 0.407, "(10-10)": 0.404, "(11-20)": 0.409, "(10-11)": 0.437, "mean over all planes": 0.428}, "area_of_both_spins_per_A2": 17.4, "mean_speed_1e5_m_s": 2.87, "states_per_eV_and_atom": 0.646}, "PBEsol": {"rho_lambda_1e-16_ohm_m2": {"along a": 16.9, "along c": 15.0, "mean": 16.2}, "ballistic_conductance_1e15_S_m2": {"(0001)": 0.45, "(10-10)": 0.435, "(11-20)": 0.44, "(10-11)": 0.472, "mean over all planes": 0.464}, "area_of_both_spins_per_A2": 18.9, "mean_speed_1e5_m_s": 2.66, "states_per_eV_and_atom": 0.75}, "RPBE": {"rho_lambda_1e-16_ohm_m2": {"along a": 17.8, "along c": 16.4, "mean": 17.3}, "ballistic_conductance_1e15_S_m2": {"(0001)": 0.415, "(10-10)": 0.409, "(11-20)": 0.416, "(10-11)": 0.442, "mean over all planes": 0.434}, "area_of_both_spins_per_A2": 17.7, "mean_speed_1e5_m_s": 2.6, "states_per_eV_and_atom": 0.731}, "r²SCAN with spin–orbit coupling": {"rho_lambda_1e-16_ohm_m2": {"along a": 18.1, "along c": 16.5, "mean": 17.5}, "ballistic_conductance_1e15_S_m2": {"(0001)": 0.407, "(10-10)": 0.404, "(11-20)": 0.409, "(10-11)": 0.437, "mean over all planes": 0.428}, "area_of_both_spins_per_A2": 17.4, "mean_speed_1e5_m_s": 2.87, "states_per_eV_and_atom": 0.645}, "LAK": {"rho_lambda_1e-16_ohm_m2": {"along a": 18.4, "along c": 17.2, "mean": 18.0}, "ballistic_conductance_1e15_S_m2": {"(0001)": 0.392, "(10-10)": 0.395, "(11-20)": 0.399, "(10-11)": 0.427, "mean over all planes": 0.417}, "area_of_both_spins_per_A2": 17.0, "mean_speed_1e5_m_s": 2.98, "states_per_eV_and_atom": 0.61}, "TASK": {"rho_lambda_1e-16_ohm_m2": {"along a": 19.0, "along c": 17.4, "mean": 18.4}, "ballistic_conductance_1e15_S_m2": {"(0001)": 0.384, "(10-10)": 0.384, "(11-20)": 0.388, "(10-11)": 0.417, "mean over all planes": 0.407}, "area_of_both_spins_per_A2": 16.6, "mean_speed_1e5_m_s": 3.1, "states_per_eV_and_atom": 0.571}, "HSE06": {"rho_lambda_1e-16_ohm_m2": {"along a": 21.0, "along c": 19.4, "mean": 20.5}, "ballistic_conductance_1e15_S_m2": {"(0001)": 0.343, "(10-10)": 0.342, "(11-20)": 0.352, "(10-11)": 0.375, "mean over all planes": 0.367}, "area_of_both_spins_per_A2": 14.9, "mean_speed_1e5_m_s": 4.1, "states_per_eV_and_atom": 0.365}}, "mean_rho_lambda": {"range_across_methods_as_percent_of_their_mean": 24.0, "over_copper's_in_the_same_functional": {"r²SCAN": 2.67, "PBEsol": 2.48, "RPBE": 2.5, "r²SCAN with spin–orbit coupling": 2.66, "LAK": 2.73, "TASK": 2.8, "HSE06": 3.11}}, "sheets_in_r²SCAN_at_0_K_with_at_least_1_percent_of_the_area": [{"copies": 1, "form": "open", "percent_of_the_area": 82.0, "mean_speed_1e5_m_s": 3.01}, {"copies": 2, "form": "closed, around holes", "percent_of_the_area": 13.0, "mean_speed_1e5_m_s": 2.09}, {"copies": 6, "form": "closed, around electrons", "percent_of_the_area": 4.9, "mean_speed_1e5_m_s": 1.3}], "percent_of_the_projected_states_within_0.1_eV_of_the_Fermi_level_in_r²SCAN": {"V p": 1, "V d": 82, "Si s": 1, "Si p": 13, "Si d": 3}, "run_times": ["r²SCAN relaxation of the crystal, with a search for lower electronic states, in the DFT code (9 atoms): 85 s on 16 vCPUs (AMD EPYC).", "PBEsol relaxation of the crystal, with a search for lower electronic states, in the DFT code (9 atoms): 28 s on 32 vCPUs (AMD EPYC).", "RPBE relaxation of the crystal, with a search for lower electronic states, in the DFT code (9 atoms): 44 s on 32 vCPUs (AMD EPYC).", "r²SCAN Fermi surface, in the DFT code (9 atoms): 26 s on 16 vCPUs (AMD EPYC).", "PBEsol Fermi surface, in the DFT code (9 atoms): 14 s on 16 vCPUs (AMD EPYC).", "RPBE Fermi surface, in the DFT code (9 atoms): 13 s on 16 vCPUs (AMD EPYC).", "r²SCAN with spin–orbit coupling Fermi surface, in the DFT code (9 atoms): 45 s on 16 vCPUs (AMD EPYC).", "LAK Fermi surface, in the DFT code (9 atoms): 16 s on 16 vCPUs (AMD EPYC).", "TASK Fermi surface, in the DFT code (9 atoms): 20 s on 16 vCPUs (AMD EPYC).", "HSE06 Fermi surface, in the DFT code (9 atoms): 53 s on 16 vCPUs (AMD EPYC)."]}